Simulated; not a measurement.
{"formula": "FrCmSe4", "space_group": "P4/nbm", "property": "altermagnetism and spin splitting", "method": {"name": "r²SCAN+rVV10", "program": "dft", "known_error": "Its classing of a given order agreed with a second analysis for all 137 antiferromagnets in our tests, so it is as sure as the calculated order and structure."}, "notes": ["In the calculated order, spins are opposed in all of the Cm–Cm pairs at 4.48 Å and in none at 6.34 Å. The real crystal's pattern can be another.", "The values leave out spin–orbit coupling.", "The remaining notes are on the crystal's structure and ground state.", "Nearly all the compounds of Cm and Fr from which the hull is built are copies of like elements' compounds, so a missing competing phase is likelier than usual.", "r²SCAN+rVV10 can choose the wrong magnetic order, or give one to a crystal that really has none."], "caution": "The crystal's structure or ground state is in some doubt; see the notes after the results.", "values": {"is_altermagnet": false, "largest_spin_moment_within_a_sphere_μB": 6.8}, "structure": {"origin_choice": 2, "cell": {"a": 6.342, "c": 9.122}, "sites": [["Fr", "2a", 0.25, 0.25, 0], ["Cm", "2b", 0.25, 0.25, 0.5], ["Se", "8m", 0.1162, 0.8838, 0.3098]], "relaxed_in": "r²SCAN+rVV10", "starting_structure": "a guess, made by putting other elements into another crystal's structure, with its cell estimated from like compounds, by learned potentials and a fit to DFT's volumes"}, "ground_state": {"method": "r²SCAN+rVV10", "program": "dft", "energy_above_hull_meV_per_atom": 0, "magnetic_order": "antiferromagnetic"}, "notes_on_the_results": {"notes": ["It isn't an altermagnet, since an inversion takes one spin's atoms to the other's, which makes the two spins' bands the same at every k-point. None of the orders that were searched is one.", "The remaining notes are on the crystal's structure and ground state.", "At its size, the gap in r²SCAN+rVV10 is typically 20 to 40% too narrow, by our tests, and can be under half the real one."]}}